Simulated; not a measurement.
{"formula": "Ba2TmO3F", "space_group": "P4/nmm", "property": "effective masses", "method": {"name": "r²SCAN without spin–orbit coupling or phonons, as the bare bands' conductivity masses, averaged over each edge's carriers at 300 K", "program": "Our DFT code and BoltzTraP2 26.3.1", "known_error": "We have no test with 4f electrons in the core, and in our tests against HSE06 with spin–orbit coupling, r²SCAN's mean masses were 8% off for the electrons of 12 semiconductors and 13% off for the holes of nine, which were mostly too light."}, "notes": ["A carrier's mass is the harmonic mean over directions.", "The distance to the next band is the least at one k-point, among the states within 0.1 eV of the edge.", "Real 4f levels, which are left out, can lie within the gap, and then take the place of a band edge.", "Values are capped at 50 mₑ. A heavier mass is only rough, and the interpolation's noise can make it far too light.", "The remaining notes are on the crystal's structure and ground state.", "Tm is calculated as trivalent, with its 4f electrons held in the core, so their moment and levels are left out. Its PAW file is pslibrary's, regenerated with an added f projector that was set by agreement with VASP.", "Tm's empty 4f level may really lie below the conduction band, and narrow the gap.", "The gap in r²SCAN is usually too narrow, unless a real 4f level lies inside it."], "structure": {"origin_choice": 2, "cell": {"a": 4.306, "c": 13.624}, "sites": [["Ba", "2c", 0.25, 0.25, 0.1022], ["Ba", "2c", 0.25, 0.25, 0.38], ["Tm", "2c", 0.25, 0.25, 0.7602], ["O", "2c", 0.25, 0.25, 0.9164], ["O", "4f", 0.75, 0.25, 0.2626], ["F", "2c", 0.25, 0.25, 0.5773]], "relaxed_in": "r²SCAN", "starting_structure": "a guess, made by putting other elements into another crystal's structure, and relaxing or resizing it with learned potentials"}, "values": {"electron_mass_mₑ": 0.73, "electron_masses_by_direction_mₑ": {"in the ab plane": 0.54, "along c": 2.6}, "electron_density_of_states_mass_mₑ": 0.8, "effective_density_of_conduction_states_at_300_K_per_cm3": 1.8e+19, "conduction_bottom_at": "Γ", "distance_to_the_next_conduction_band_eV": 0.44, "hole_mass_mₑ": 1.5, "hole_masses_by_direction_mₑ": {"in the ab plane": 0.99, "along c": "over 50"}, "hole_density_of_states_mass_mₑ": 4.1, "effective_density_of_valence_states_at_300_K_per_cm3": 2.1e+20, "valence_top_at": "Z", "distance_to_the_next_valence_band_eV": 0.0}, "ground_state": {"method": "r²SCAN", "program": "our DFT code", "energy_above_hull_meV_per_atom": 0, "magnetic_order_without_4f_moments": "none"}, "notes_on_the_results": {"notes": ["The valence band comes within 0.02 eV of its top at Γ too.", "Holes, whose edge lies at Z: 0.99 mₑ in the ab plane and 160 along c, with a harmonic mean of 1.48. Their band comes within 0.02 eV of that edge at Γ, where the gap counts as direct. Their density-of-states mass, with all bands and valleys, is 4.11 mₑ. Two bands meet at the edge, to within 5 meV."]}, "run_times": {"this_property": ["Our DFT code, r²SCAN single point with band energies, 2 runs (14 atoms, 36 k-points): 9 s (bands at 1 k-point) and 16 s (bands at 30 k-points) on 4 vCPUs (Intel Xeon).", "Our DFT code, r²SCAN single point with band energies, 5 runs (14 atoms, 36 k-points): from 10 s (bands at 99 k-points) to 37 s (bands at 320 k-points) on 16 vCPUs (Intel Xeon), summing to 96 s.", "BoltzTraP2, band interpolation and Boltzmann transport (14 atoms, 7 bands, 279 irreducible k-points): 9 s on 4 vCPUs (AMD EPYC).", "Together these used 28 vCPU-minutes."]}}